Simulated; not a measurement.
{"formula": "Y2PtSn2", "space_group": "C2/m", "property": "Bader charges", "method": {"name": "r²SCAN, with Bader's analysis of the density", "program": "our DFT code", "known_error": "In our tests on over 100 crystals, our DFT code's and VASP's mean charges of an element differed by 0.01 e in the median, and by about 0.3 e at most, in perchlorates, where our DFT code's match a calculation with all the electrons."}, "notes": ["Sites are numbered by element in the order of the structure's list, and are given only where an element's atoms differ by 0.05 e or more.", "A Bader charge is not an oxidation state: in a salt it's usually smaller, and in an alloy it also counts how the atoms share the space.", "Our own script averages the atoms' charges, and gives any maximum of the density on a bond between two like atoms of a non-metal or metalloid to those atoms.", "Electrons between the atoms, as in an electride, count as an atom's unless the density has a maximum there.", "The values leave out spin–orbit coupling."], "caution": "The crystal's structure or ground state is in some doubt; see the notes after the results.", "structure": {"cell": {"a": 10.93, "b": 4.51, "c": 11.018, "beta": 116.62}, "sites": [["Y", "4i", 0.0003, 0, 0.3278], ["Y", "4i", 0.1843, 0, 0.1222], ["Pt", "4i", 0.2789, 0, 0.6736], ["Sn", "4i", 0.3474, 0, 0.4505], ["Sn", "4i", 0.4661, 0, 0.115]], "relaxed_in": "r²SCAN", "starting_structure": "a guess, made by putting other elements into a known structure and scaling its cell"}, "values": {"mean_charges_e": {"Y": 1.65, "Pt": -1.81, "Sn": -0.74}, "charges_of_unlike_sites_e": {"Sn1": -0.21, "Sn2": -1.27}, "mean_basin_volumes_Å3": {"Y": 17.0, "Pt": 28.5, "Sn": 29.5}}, "ground_state": {"method": "r²SCAN", "program": "our DFT code", "energy_above_hull_meV_per_atom": 33, "magnetic_order": "ferromagnetic", "kind_of_order_is_decided_in_this_method": false}, "notes_on_the_results": {"notes": ["The remaining notes are on the crystal's structure and ground state.", "The magnetic order is undecided, since the lowest states are too close to rank with confidence. DFT often gives a metal weak moments that the real one lacks, so this one's may not be real."]}, "run_times": {"this_property": ["Our DFT code, r²SCAN single point with Bader charges (10 atoms, 450 k-points, spin-polarised): 58 s on 16 vCPUs (AMD EPYC)."]}}